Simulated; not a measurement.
{"formula": "Zr5Ru6In", "space_group": "Immm", "property": "plasma frequency and Fermi velocity", "method": {"name": "r²SCAN", "program": "The DFT code and BoltzTraP2 26.3.1", "known_error": "In our tests on 28 metals, its plasma frequencies missed the measured ones by 13% in the median and were mostly too high, most of all in the magnets Fe and FeSn, at 1.7 and 2.6 times the measured."}, "notes": ["BoltzTraP2 interpolated the bands from 438 irreducible k-points. The sums over the Fermi surface are at 300 K, without spin–orbit coupling. The plasma frequency is Drude's, unscreened. All electrons are taken to have one mean free path λ, which isn't calculated. Correlations that make electrons heavier are left out."], "values": {"plasma_frequency_eV": 3.66, "rms_fermi_velocity_1e5_m_per_s": 6.78, "resistivity_times_mean_free_path_1e-16_ohm_m2": 25.4, "lowest_plasma_frequency_eV": 3.42, "highest_plasma_frequency_eV": 3.89, "resistivity_times_mean_free_path_along_best_axis_1e-16_ohm_m2": 22.1, "resistivity_times_mean_free_path_along_worst_axis_1e-16_ohm_m2": 29.2}, "structure": {"cell": {"a": 4.587, "b": 6.517, "c": 13.755}, "sites": [["Zr", "2a", 0, 0, 0], ["Zr", "4i", 0, 0, 0.3409], ["Zr", "4j", 0.5, 0, 0.169], ["Ru", "4h", 0, 0.2601, 0.5], ["Ru", "8l", 0, 0.2456, 0.1694], ["In", "2d", 0.5, 0, 0.5]], "relaxed_in": "r²SCAN", "starting_structure": "a guess, made by putting other elements into a known structure and scaling its cell"}, "ground_state": {"method": "r²SCAN", "program": "dft", "energy_above_hull_meV_per_atom": 0, "magnetic_order": "none"}, "notes_on_the_results": {"notes": ["The plasma frequency is 3.89 eV along b, 3.65 along a and 3.42 along c, with a root mean square of 3.66. On their own k-mesh, these sums have 0.19 states per eV and atom at the Fermi level.", "The resistivity times λ is 22.1 × 10⁻¹⁶ Ω m² along b, 26.0 along a and 29.2 along c, with a harmonic mean of 25.4."]}, "run_times": {"this_property": ["r²SCAN single point with band energies, 5 runs (12 atoms, 240 k-points): from 6 s (bands at 66 k-points) to 67 s (bands at 438 k-points) on 16 vCPUs, summing to 2.3 min.", "BoltzTraP2, band interpolation and Boltzmann transport, 3 runs (12 atoms, 5 bands): from 3 s (66 irreducible k-points) to 4 s (438 irreducible k-points) on 4 vCPUs (Intel Xeon), summing to 11 s.", "Together these used 37 vCPU-minutes."]}}